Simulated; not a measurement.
{"reaction": "Cu(hfac)(cod) + OH → Cu(cyclo[CH2CH2CHCHCH2CHCHCH])(hfac) + H2O", "what": "Abstraction in the gas: OH takes H from C.", "abbreviations": {"cod": "1,5-cyclooctadiene, C8H12", "hfac": "hexafluoroacetylacetonate, C5HO2F6"}, "about": "One reaction of two uncharged molecules in the gas. The first is a precursor for atomic layer or chemical vapour deposition, a fragment of one or the product of its earlier exchanges, and the other a co-reactant, etchant, by-product or radical that it may meet. Such reactions run where doses overlap, and are only analogues of those on a surface. The reaction was listed by rule, so the same pair may react faster in another way, and its molecules may never have been made. Each is taken as a monomer, though some, such as BH3 and many of Al's, dimerise. Formulas show which atoms are joined, and no multiple bonds.", "method": {"program": "PySCF 2.15.1, in Gaussian basis sets with density fitting. Elements beyond Kr have scalar-relativistic core potentials, and lighter ones no relativity.", "search": "The learned potential OrbMol-v2 searched each molecule's shapes, conformers and spins. It sought the path from random guesses with the bonds half made, and by drawing the free molecules together, and followed each saddle down on both sides. Isomers of one complex are taken to interconvert freely.", "structures": "The lowest few forms of each molecule and the lowest path's saddles were relaxed in ωB97X-D3(BJ), in def2-TZVP with def2-SVP on C and H. So were that path's intermediates, and the reactants' complex and the deepest one where the potential binds them by over 34 kJ/mol, in one whole spin. That functional also gave the harmonic vibrations (by finite differences), the dipoles, the Mayer bond orders and the Hirshfeld charges, whose free atoms are spherical, spin-restricted Hartree–Fock ones.", "energies": "Single points on those structures in def2-TZVPD, with no counterpoise correction. ωB97M-V is the main method, and each molecule has the spin that is lowest in it. Open shells are unrestricted, and so is a singlet saddle, pair's complex or molecule with a partly filled d shell, where ωB97X-D3(BJ) finds that lower. Those states were tested for stability only in that functional, from which the others start. The d⁰ molecules of Cr, Ru and Os were tested too, unless a doubt says otherwise, but are taken as open shells only where all four functionals prefer that by 8 kJ/mol or more, since exact exchange favours it. Other singlet molecules are restricted and untested. r²SCAN has no exact exchange, and usually puts barriers too low. Spin–orbit coupling is left out, but for the levels of free O, OH and halogen atoms, which are from separate first-order PBE0 runs in our DFT code.", "thermal_terms": "Ideal gases at 1 bar, of rigid rotors with unscaled harmonic vibrations, each in one conformer. The entropy of modes under about 100 cm⁻¹ is damped by Grimme's formula. All the methods share these terms.", "rates": "Transition-state theory from the free reactants over each saddle, with Eckart's tunnelling. That is in series with their meeting, as hard spheres 5 Å across, and with the products' parting, by detailed balance with such a meeting (or for a single product, with its falling apart at kT/h). They're forward rates, in the limit of high pressure, with any complex in a steady state. An error of 10 kJ/mol changes one eightfold at 300 °C. The shared entropies' error can be tenfold too, and isn't in the spread."}, "known_errors": ["Against measurements on small molecules, ωB97M-V missed three of our five marks. Its reaction enthalpies are off by 7 kJ/mol on average (8%) in 27 cases with no transition metal, which passed, and by 20 (24%) in 14 with one, which missed. Its 16 rates of abstraction are off threefold on average, which passed. Its 12 other rates are off twentyfold, and their changes between like cases by 106%, which missed. The worst are its only two of transition metals: Ti(NMe2)4 with NH3 is ten million times too slow, for no known reason, and Fe(CO)4 with H2, which changes spin, 20,000 times too fast. Its 20 activation energies are off by 7 kJ/mol (42%), which missed. In that order CCSD(T), which lacks that Ti case, is off by 6%, 16%, elevenfold, eightfold and 21%. Four more cases have no calculated rate. Nearly all the rates are of silanes and germanes, and none is of Mo, W, Ru, Rh or Ir, nor of an exchange between centres, a silylation, an addition to an oxo or a transfer of O.", "In 47 random cases with a rate, most of them small, a separate search from other random starts gave one over ten times higher in 1 (2%), by 300,000 times, and over ten times lower in 2.", "DFT refines only the potential's lowest saddle for a stage, unless that fails. "], "molecules": {"Cu(hfac)(cod)": {"spin": "singlet", "reacting_bonds": ["C–H 1.10 Å, order 0.95"], "charges_e": ["Cu +0.42", "C -0.07"], "dipole_D": 5.46, "symmetry_number": 1}, "OH": {"spin": "doublet", "dipole_D": 1.75, "symmetry_number": 1}, "Cu(cyclo[CH2CH2CHCHCH2CHCHCH])(hfac)": {"spin": "doublet", "charges_e": ["Cu +0.44"], "dipole_D": 5.14, "symmetry_number": 1}, "H2O": {"spin": "singlet", "reacting_bonds": ["O–H 0.96 Å, order 1.00"], "dipole_D": 2.05, "symmetry_number": 2}}, "reaction_enthalpy_at_298_K_kJ_mol": {"ωB97M-V": -127.9, "PW6B95-D3(BJ)": -136.8, "PBE0-D3(BJ)": -133.7, "r²SCAN-D4": -140.7, "range": "12.8 kJ/mol, 9% of their mean size", "signs": "agree"}, "of_which_zero_point_kJ_mol": -2.8, "reaction_entropy_at_298_K_J_mol_K": 14.1, "ωB97M-V_reaction_free_energy_at_1_bar_kJ_mol": {"100 °C": -133.2, "200 °C": -134.6, "300 °C": -136.1, "400 °C": -137.5}, "paths": [{"whole_spin": "doublet", "tries": 336, "path": "The lowest found. A lower one may exist.", "stages": [{"saddle_between": "the reactants' complex and the products' complex, by descents on the potential, whose saddle is like this one", "imaginary_mode_cm-1": "1547i", "enthalpy_over_the_free_reactants_at_298_K_kJ_mol": {"ωB97M-V": -54.9, "PW6B95-D3(BJ)": -63.3, "PBE0-D3(BJ)": -67.8, "r²SCAN-D4": -82.8, "range": "27.9 kJ/mol, 42% of their mean size", "signs": "agree"}, "of_which_zero_point_kJ_mol": 0.2, "entropy_at_298_K_J_mol_K": -158.3, "parting": ["C–H 1.34 Å, order 0.55"], "forming": ["O–H 1.30 Å, order 0.37"], "other_bonds_between_the_two": ["Cu–O 1.92 Å, order 0.66"], "charge_on_the_first_reactants_atoms_e": 0.22, "spin_on_them": 0.88, "structure_Å": "Cu 0.00 0.00 0.00; C -2.00 1.04 1.42; H -1.82 2.13 1.39; C -2.14 0.42 0.17; H -2.21 1.12 -0.67; C -2.91 -0.88 -0.04; H -3.46 -0.79 -0.99; H -3.69 -0.95 0.74; C -2.13 -2.21 -0.09; H -2.84 -3.05 -0.02; H -1.67 -2.31 -1.09; C -1.04 -2.39 0.94; H -0.19 -3.01 0.61; C -0.98 -1.91 2.19; H -0.07 -2.14 2.76; C -2.00 -1.05 2.91; H -3.02 -1.36 2.66; H -1.89 -1.25 3.99; C -1.77 0.45 2.68; H -1.93 1.10 3.55; H -0.47 0.59 2.40; O -0.37 -0.27 -1.91; C 0.32 -0.93 -2.72; C 1.55 -1.56 -2.50; H 2.02 -2.11 -3.32; C 2.19 -1.49 -1.26; O 1.80 -0.90 -0.23; C 3.54 -2.22 -1.07; F 3.39 -3.22 -0.18; F 4.01 -2.75 -2.21; F 4.47 -1.37 -0.60; C -0.34 -1.04 -4.12; F -0.58 0.18 -4.62; F 0.42 -1.71 -5.00; F -1.51 -1.68 -4.01; O 0.61 0.68 1.69; H 1.40 0.20 1.97"}], "lowest_complexes_found": [{"what": "the products' complex", "enthalpy_over_the_free_reactants_at_298_K_kJ_mol": {"ωB97M-V": -157.7, "PW6B95-D3(BJ)": -164.7, "PBE0-D3(BJ)": -161.5, "r²SCAN-D4": -168.8, "range": "11.1 kJ/mol, 7% of their mean size", "signs": "agree"}, "entropy_at_298_K_J_mol_K": -117.1, "parting": ["C–H 3.09 Å, order 0.00"], "forming": ["O–H 0.97 Å, order 1.00"], "charge_on_the_first_reactants_atoms_e": 0.17, "spin_on_them": 1.0}, {"what": "the reactants' complex", "enthalpy_over_the_free_reactants_at_298_K_kJ_mol": {"ωB97M-V": -140.0, "PW6B95-D3(BJ)": -143.1, "PBE0-D3(BJ)": -133.9, "r²SCAN-D4": -135.5, "range": "9.2 kJ/mol, 7% of their mean size", "signs": "agree"}, "entropy_at_298_K_J_mol_K": -146.4, "parting": ["C–H 1.10 Å, order 0.93"], "forming": ["O–H 2.57 Å, order 0.00"], "other_bonds_between_the_two": ["Cu–O 1.82 Å, order 1.04"], "charge_on_the_first_reactants_atoms_e": 0.35, "spin_on_them": 0.83}]}], "rates": {"°C": [100, 200, 300, 400], "log10_rate_constant_cm3_per_molecule_and_s": {"ωB97M-V": [-9.3, -9.3, -9.6, -10.0], "PW6B95-D3(BJ)": [-9.3, -9.2, -9.3, -9.5], "PBE0-D3(BJ)": [-9.3, -9.2, -9.2, -9.3], "r²SCAN-D4": [-9.3, -9.2, -9.2, -9.2], "range": [0.0, 0.1, 0.4, 0.8]}, "ωB97M-V_log10_chance_per_collision": [0.0, -0.1, -0.4, -0.9], "ωB97M-V_limited_at_300_°C_by": "a saddle", "ωB97M-V_tunnelling_factor_at_the_highest_saddle": [1.0, 1.0, 1.0, 1.0]}, "doubts": ["Some of these results are doubtful; see the notes after them."], "notes_on_the_results": {"doubts": ["Its highest saddle lies below the free reactants in electronic energy, where transition-state theory overstates the rate. No barrier was sought on the way into the complex before it."]}, "run_times": ["search over shapes, conformers and spins, with the learned potential OrbMol-v2, 2 runs (34 to 35 atoms): 146 to 229 s each on 16 vCPUs (AMD EPYC).", "ωB97X-D3(BJ) relaxations and vibrations, and single points in four functionals, in PySCF, 2 runs (34 to 35 atoms): 11,133 to 33,478 s each on 32 vCPUs (AMD EPYC, Intel Xeon).", "search over shapes, conformers and spins, with the learned potential OrbMol-v2, 2 runs (2 to 3 atoms): 9 to 13 s each on 4 vCPUs (Intel Xeon).", "ωB97X-D3(BJ) relaxations and vibrations, and single points in four functionals, in PySCF, 2 runs (2 to 3 atoms): 7 to 18 s each on 4 vCPUs (AMD EPYC).", "search for a reaction's path, with the learned potential OrbMol-v2, 2 runs (37 atoms): 1,681 to 3,815 s each on 16 vCPUs (AMD EPYC).", "ωB97X-D3(BJ) saddle search and vibrations, and single points in four functionals, in PySCF (37 atoms): 19,128 s on 32 vCPUs (AMD EPYC).", "ωB97X-D3(BJ) relaxation of a complex, its vibrations, and single points in four functionals, in PySCF, 2 runs (37 atoms): 24,009 to 28,422 s each on 32 vCPUs (AMD EPYC, Intel Xeon)."]}